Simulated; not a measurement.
{"formula": "NaReO2F2", "space_group": "Cmcm", "property": "a calculation that gave no result", "of": {"calculation": "magnetocrystalline anisotropy", "settings": {"functional": "r2SCAN", "self-consistent": false}}, "method": {"name": "magnetocrystalline anisotropy, for the crystal as relaxed in r²SCAN", "program": "dft"}, "notes": ["The remaining notes are on the crystal's structure and ground state.", "Without a U, r²SCAN can turn an insulating oxide or halide with moments into a metal.", "r²SCAN can give a metal moments that are too large, or that the real one lacks, and can choose the wrong order."], "structure": {"cell": {"a": 3.742, "b": 15.623, "c": 5.47}, "sites": [["Na", "4c", 0, 0.3012, 0.25], ["Re", "4c", 0, 0.0788, 0.25], ["O", "4a", 0, 0, 0], ["O", "4c", 0, 0.5883, 0.25], ["F", "8f", 0, 0.1766, 0.0055]], "relaxed_in": "r²SCAN", "starting_structure": "a guess, made by putting other elements into another crystal's structure, and relaxing or resizing it with learned potentials"}, "ground_state": {"method": "r²SCAN", "program": "dft", "energy_above_hull_meV_per_atom": 0, "magnetic_order": "antiferromagnetic"}, "notes_on_the_results": {"notes": ["The anisotropy is not settled, since the spins' response to spin–orbit coupling could not be solved."]}, "run_times": {"this_calculation": ["r²SCAN single point with force-theorem magnetic anisotropy, stopped by an error (12 atoms, 288 k-points, spin-polarised): 1.7 min on 16 vCPUs (Intel Xeon)."]}}